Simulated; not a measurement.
{"series": "Reactions with Al(CH3)2Cl in the gas: exchange of ligands, by its Al–Cl, at a precursor's I", "what_changes": "the precursor, which may be a fragment of one or the product of its earlier exchanges, and may never have been made", "about": "These values are gathered from the members' own records, and the series may have further members that aren't given here. A pair of members is compared in the methods that have both. The methods disagree on it if two put it in opposite orders, each by more than any stated margin, and it's otherwise too close to tell if one is within that margin. Signs are counted likewise. A percentage is null where the mean size is within the margin. Agreement between methods doesn't show that they're right.", "quantities": [{"quantity": "the reaction's enthalpy at 298 K, in kJ/mol", "methods_and_checks": ["Single points in def2-TZVPD in PySCF, on ωB97X-D3(BJ) structures (or in a few cases ωB97X-V's) that the learned potential OrbMol-v2 proposed, with harmonic thermal terms. Each is one reaction of free molecules in the gas, which was listed by rule, and the pair may react faster in another way. Against measurements on small molecules, ωB97M-V missed three of our five marks. Its reaction enthalpies are off by 7 kJ/mol on average (8%) in 27 cases with no transition metal, which passed, and by 20 (24%) in 14 with one, which missed. Its 16 rates of abstraction are off threefold on average, which passed. Its 12 other rates are off twentyfold, and their changes between like cases by 106%, which missed. The worst are its only two of transition metals: Ti(NMe2)4 with NH3 is ten million times too slow, for no known reason, and Fe(CO)4 with H2, which changes spin, 20,000 times too fast. Its 20 activation energies are off by 7 kJ/mol (42%), which missed. In that order CCSD(T), which lacks that Ti case, is off by 6%, 16%, elevenfold, eightfold and 21%. Four more cases have no calculated rate. Nearly all the rates are of silanes and germanes, and none is of Mo, W, Ru, Rh or Ir, nor of an exchange between centres, a silylation, an addition to an oxo or a transfer of O."], "members": [{"member": "CuI + Al(CH3)2Cl → CuCl + Al(CH3)2I", "note": "Its own record has doubts.", "ωB97M-V": 55.6, "PW6B95-D3(BJ)": 57.9, "PBE0-D3(BJ)": 55.0, "r²SCAN-D4": 56.0}, {"member": "HfI4 + Al(CH3)2Cl → HfClI3 + Al(CH3)2I", "ωB97M-V": -3.9, "PW6B95-D3(BJ)": 0.0, "PBE0-D3(BJ)": -2.9, "r²SCAN-D4": -3.6}, {"member": "MoI4 + Al(CH3)2Cl → MoClI3 + Al(CH3)2I (MoI4 as a triplet) (MoClI3 as a triplet)", "ωB97M-V": 18.1, "PW6B95-D3(BJ)": 24.4, "PBE0-D3(BJ)": 20.4, "r²SCAN-D4": 20.4}, {"member": "MoO2I2 + Al(CH3)2Cl → MoO2ClI + Al(CH3)2I", "ωB97M-V": 12.6, "PW6B95-D3(BJ)": 16.4, "PBE0-D3(BJ)": 13.0, "r²SCAN-D4": 13.4}, {"member": "NbI5 + Al(CH3)2Cl → NbClI4 + Al(CH3)2I", "note": "Its own record has doubts.", "ωB97M-V": 0.5, "PW6B95-D3(BJ)": 9.4, "PBE0-D3(BJ)": 4.8, "r²SCAN-D4": 1.0}, {"member": "TaI5 + Al(CH3)2Cl → TaClI4 + Al(CH3)2I", "ωB97M-V": -6.2, "PW6B95-D3(BJ)": 1.7, "PBE0-D3(BJ)": -2.4, "r²SCAN-D4": -6.0}, {"member": "TiI4 + Al(CH3)2Cl → TiClI3 + Al(CH3)2I", "note": "Its own record has doubts.", "ωB97M-V": 0.6, "PBE0-D3(BJ)": 2.6, "r²SCAN-D4": 3.0}], "agreement": {"margin": 4.0, "all methods": {"on_each_member's_sign": {"agree": 3, "disagree": 0, "too_close_to_tell": 4}, "on_each_pair's_order": {"agree": 19, "disagree": 0, "too_close_to_tell": 2}}, "PBE0-D3(BJ) against ωB97M-V": {"on_each_member's_sign": {"agree": 3, "disagree": 0, "too_close_to_tell": 4}, "on_each_pair's_order": {"agree": 19, "disagree": 0, "too_close_to_tell": 2}, "mean_difference": 1.89, "mean_absolute_difference_as_percent_of_the_mean_size": 14.8, "mean_absolute_difference_in_changes_between_members_as_percent_of_their_mean_size": 9.4}, "r²SCAN-D4 against ωB97M-V": {"on_each_member's_sign": {"agree": 4, "disagree": 0, "too_close_to_tell": 3}, "on_each_pair's_order": {"agree": 19, "disagree": 0, "too_close_to_tell": 2}, "mean_difference": 0.986, "mean_absolute_difference_as_percent_of_the_mean_size": 7.1, "mean_absolute_difference_in_changes_between_members_as_percent_of_their_mean_size": 4.6}, "PW6B95-D3(BJ) against ωB97M-V": {"on_each_member's_sign": {"agree": 3, "disagree": 0, "too_close_to_tell": 3}, "on_each_pair's_order": {"agree": 14, "disagree": 0, "too_close_to_tell": 1}, "mean_difference": 5.52, "mean_absolute_difference_as_percent_of_the_mean_size": 34.2, "mean_absolute_difference_in_changes_between_members_as_percent_of_their_mean_size": 12.3}}}]}